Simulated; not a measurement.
{"series": "Wet etching by F⁻, with 3 further water molecules: Ge(GeH₃)–GeH₃, with H or OH on the centre", "what_changes": "the number of OH groups on the centre", "about": "These values are gathered from the members' own records, and the series may have further members that aren't given here. A pair of members is compared in the methods that have both. The methods disagree on it if two put it in opposite orders, each by more than any stated margin, and it's otherwise too close to tell if one is within that margin. Signs are counted likewise. A percentage is null where the mean size is within the margin. Agreement between methods doesn't show that they're right.", "quantities": [{"quantity": "the free-energy barrier at 25 °C, in kJ/mol, as the largest rise from the separate reactants, their complex or an intermediate", "methods_and_checks": ["Each cluster is a free molecule, whose name gives the bond that breaks after a dash, or as atoms 1 and 2 of its SMILES, and one step's rate isn't a film's etch rate. The functionals' values are def2-TZVPD single points by PySCF 2.15.1, in SMD water unless another continuum is named, on B3LYP-D4's structures, which a learned potential proposed, and with B3LYP-D4's vibrations. Any CCSD(T) is Psi4 1.11's DLPNO, with MP2's correction to the basis limit and ωB97M-V's solvation. The separate reactants are the cluster alone, and the etchant with its waters, each at 1 mol/L but for water, which is pure. Every method's barrier is along the path whose top is the lowest found by ωB97M-V, though it may start from a minimum beside that path, and every method's highest free energy is on that same path, which needn't be the lowest by the other methods. These calculations missed their check against measurements. ωB97M-V's barriers are 13 kJ/mol (17%) off on average for molecules in water, and order 49 of 53 clearly different pairs rightly, but its differences are about as far off as the measured ones are large. Against films' etch rates it's 27 kJ/mol (30%) off for Si, Ge and their compounds, and 44 (54%) too low for metals' oxides. It orders only 24 of 35 clear pairs of films rightly, and wrongly makes nitride faster than silica in dilute HF, and Ge slower than Si in H₂O₂."], "members": [{"member": "GeH₂(GeH₃)–GeH₃", "note": "Direct.", "ωB97M-V": 159.2, "PBE0-D3(BJ)": 162.3, "r²SCAN-D4": 148.2, "LC-ωPBE-D3(BJ)": 171.6, "CCSD(T)": 178.8, "ωB97M-V in C-PCM": 148.0}, {"member": "GeH(GeH₃)(OH)–GeH₃", "note": "Direct.", "ωB97M-V": 126.4, "PBE0-D3(BJ)": 124.6, "r²SCAN-D4": 112.9, "LC-ωPBE-D3(BJ)": 138.9, "ωB97M-V in C-PCM": 115.1}, {"member": "Ge(GeH₃)(OH)₂–GeH₃", "note": "Direct.", "ωB97M-V": 117.9, "PBE0-D3(BJ)": 114.9, "r²SCAN-D4": 101.5, "LC-ωPBE-D3(BJ)": 131.3, "ωB97M-V in C-PCM": 99.1}], "agreement": {"margin": 4.0, "all methods": {"on_each_member's_sign": {"agree": 3, "disagree": 0}, "on_each_pair's_order": {"agree": 3, "disagree": 0}}, "PBE0-D3(BJ) against ωB97M-V": {"on_each_member's_sign": {"agree": 3, "disagree": 0}, "on_each_pair's_order": {"agree": 3, "disagree": 0}, "mean_difference": -0.567, "mean_absolute_difference_as_percent_of_the_mean_size": 2.0, "mean_absolute_difference_in_changes_between_members_as_percent_of_their_mean_size": 14.8}, "r²SCAN-D4 against ωB97M-V": {"on_each_member's_sign": {"agree": 3, "disagree": 0}, "on_each_pair's_order": {"agree": 3, "disagree": 0}, "mean_difference": -13.6, "mean_absolute_difference_as_percent_of_the_mean_size": 10.1, "mean_absolute_difference_in_changes_between_members_as_percent_of_their_mean_size": 13.1}, "LC-ωPBE-D3(BJ) against ωB97M-V": {"on_each_member's_sign": {"agree": 3, "disagree": 0}, "on_each_pair's_order": {"agree": 3, "disagree": 0}, "mean_difference": 12.8, "mean_absolute_difference_as_percent_of_the_mean_size": 9.5, "mean_absolute_difference_in_changes_between_members_as_percent_of_their_mean_size": 2.4}, "ωB97M-V in C-PCM against ωB97M-V": {"on_each_member's_sign": {"agree": 3, "disagree": 0}, "on_each_pair's_order": {"agree": 3, "disagree": 0}, "mean_difference": -13.8, "mean_absolute_difference_as_percent_of_the_mean_size": 10.2, "mean_absolute_difference_in_changes_between_members_as_percent_of_their_mean_size": 18.4}}}, {"quantity": "the path's highest free energy above the separate reactants at 25 °C, in kJ/mol", "methods_and_checks": ["Each cluster is a free molecule, whose name gives the bond that breaks after a dash, or as atoms 1 and 2 of its SMILES, and one step's rate isn't a film's etch rate. The functionals' values are def2-TZVPD single points by PySCF 2.15.1, in SMD water unless another continuum is named, on B3LYP-D4's structures, which a learned potential proposed, and with B3LYP-D4's vibrations. Any CCSD(T) is Psi4 1.11's DLPNO, with MP2's correction to the basis limit and ωB97M-V's solvation. The separate reactants are the cluster alone, and the etchant with its waters, each at 1 mol/L but for water, which is pure. Every method's barrier is along the path whose top is the lowest found by ωB97M-V, though it may start from a minimum beside that path, and every method's highest free energy is on that same path, which needn't be the lowest by the other methods. These calculations missed their check against measurements. ωB97M-V's barriers are 13 kJ/mol (17%) off on average for molecules in water, and order 49 of 53 clearly different pairs rightly, but its differences are about as far off as the measured ones are large. Against films' etch rates it's 27 kJ/mol (30%) off for Si, Ge and their compounds, and 44 (54%) too low for metals' oxides. It orders only 24 of 35 clear pairs of films rightly, and wrongly makes nitride faster than silica in dilute HF, and Ge slower than Si in H₂O₂."], "members": [{"member": "GeH₂(GeH₃)–GeH₃", "ωB97M-V": 159.2, "PBE0-D3(BJ)": 162.3, "r²SCAN-D4": 148.2, "LC-ωPBE-D3(BJ)": 171.6, "CCSD(T)": 178.8, "ωB97M-V in C-PCM": 148.0}, {"member": "GeH(GeH₃)(OH)–GeH₃", "ωB97M-V": 126.4, "PBE0-D3(BJ)": 124.6, "r²SCAN-D4": 112.9, "LC-ωPBE-D3(BJ)": 138.9, "ωB97M-V in C-PCM": 115.1}, {"member": "Ge(GeH₃)(OH)₂–GeH₃", "ωB97M-V": 117.9, "PBE0-D3(BJ)": 114.9, "r²SCAN-D4": 101.5, "LC-ωPBE-D3(BJ)": 131.3, "ωB97M-V in C-PCM": 99.1}], "agreement": {"margin": 4.0, "all methods": {"on_each_member's_sign": {"agree": 3, "disagree": 0}, "on_each_pair's_order": {"agree": 3, "disagree": 0}}, "PBE0-D3(BJ) against ωB97M-V": {"on_each_member's_sign": {"agree": 3, "disagree": 0}, "on_each_pair's_order": {"agree": 3, "disagree": 0}, "mean_difference": -0.567, "mean_absolute_difference_as_percent_of_the_mean_size": 2.0, "mean_absolute_difference_in_changes_between_members_as_percent_of_their_mean_size": 14.8}, "r²SCAN-D4 against ωB97M-V": {"on_each_member's_sign": {"agree": 3, "disagree": 0}, "on_each_pair's_order": {"agree": 3, "disagree": 0}, "mean_difference": -13.6, "mean_absolute_difference_as_percent_of_the_mean_size": 10.1, "mean_absolute_difference_in_changes_between_members_as_percent_of_their_mean_size": 13.1}, "LC-ωPBE-D3(BJ) against ωB97M-V": {"on_each_member's_sign": {"agree": 3, "disagree": 0}, "on_each_pair's_order": {"agree": 3, "disagree": 0}, "mean_difference": 12.8, "mean_absolute_difference_as_percent_of_the_mean_size": 9.5, "mean_absolute_difference_in_changes_between_members_as_percent_of_their_mean_size": 2.4}, "ωB97M-V in C-PCM against ωB97M-V": {"on_each_member's_sign": {"agree": 3, "disagree": 0}, "on_each_pair's_order": {"agree": 3, "disagree": 0}, "mean_difference": -13.8, "mean_absolute_difference_as_percent_of_the_mean_size": 10.2, "mean_absolute_difference_in_changes_between_members_as_percent_of_their_mean_size": 18.4}}}]}